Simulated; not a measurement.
{"material": "P6₃/mmc Ru(0001) on F-43m YPtSb(110)", "family": "metals on semiconductors and insulators", "design": {"substrate": "YPtSb", "film": "Ru", "fit": 1}, "method": "One abrupt interface between two stoichiometric slabs in vacuum, at 0 K, with the film strained to the substrate. Indices are on the axes of each space group's standard setting. Each crystal was relaxed beforehand in r²SCAN+rVV10 in VASP. The learned potential PET-MAD ranked its faces and endings, and with D3 chose the arrangement, and but for magnetic metals and some other magnets set the film's thinning and inner displacements and each slab's far face, which DFT holds as they are. r²SCAN+rVV10 in our DFT code (PAW, 480 eV, dipole correction) relaxed up to 6 Å on each side of the interface, and the same atoms of each slab alone, for up to three pairs of endings. The values are those of the pair with the highest work of separation less the cost of its two cuts, which is the potential's less what the bare slabs gain in DFT. Band edges are those of the unstrained bulk crystals in HSE06, plus any spin–orbit shift from r²SCAN in VASP, lined up by the atoms' potentials in each slab's middle, and followed to the interface along any field there.", "check_against_measurements": {"summary": "The barriers were compared with published measurements on 249 pairs, whatever face was measured and with a pair's two barriers related by its measured gap, and were 0.45 eV off for electrons and 0.53 for holes (root mean square), with the largest misses on wide gaps. Their differences between two substrates under one metal beat predicting none, though for electrons only narrowly without the gaps of over 5 eV, but those between two metals on one substrate didn't: they were 0.44 eV off against 0.38, though 70% of those measured at 0.2 eV or more had the right sign. The works were compared with those of 62 pairs, mostly from liquid drops on ceramics or glass and then raised by 28% (the median by which the solid metals' calculated surface energies exceed their liquids' measured surface tensions), and were 0.76 J/m² too high on average, most of all on nitrides, SiC and diamond, and their differences were worse than predicting none (1.04 against 0.54 J/m²). The dipole is unchecked. Where two metals' barriers were calculated to differ by 0.65 eV or more, the measured difference was typically a third of that, so a ranking of metals is the calculation's, and may not hold in real contacts. The 25 electron barriers that were calculated at 0.6 eV or less, with 1.5 eV or more for holes, were 0.5 eV too low on average. About a fifth of the library was added after this comparison: most of its magnets, ordered alloys and semimetals, every crystal of over 24 atoms, and those with Pr, Nd or a noble gas. Eleven electron barriers with those metals, seven of them Cr's, were then 0.77 eV off, or 0.43 without Cr on BN, which was 2.2 eV too low. Three more were stopped unfinished.", "properties": {"electron barrier": {"bar": "missed, with an error in a change of substrate of 0.63 eV, against a bar of 0.40 and 1.31 for predicting no change", "least_change_taken_as_resolved": "0.65 eV"}, "hole barrier": {"bar": "missed, with an error in a change of substrate of 0.80 eV, against a bar of 0.40 and 1.71 for predicting no change", "least_change_taken_as_resolved": "0.8 eV"}}, "failed": {"a barrier's change between two metals on one substrate": "an error of 0.44 eV, against a bar of 0.40 and 0.38 for predicting no change", "work of separation": "an error in a change of 1.04 J/m², against a bar of 0.45 and 0.54 for predicting no change"}}, "known_limit": "Against measurements of liquid metals on crystals with a gap, this method's works of separation did worse than predicting no change. They are those of ideal, clean faces, and can be many times the measured ones, above all on diamond, SiC and nitrides. Our DFT code often warns that a k-mesh, which is shifted off Γ, lacks the crystal's symmetry. For 107 bulk crystals with that warning, the HSE06 gaps were within 0.1 eV of VASP's. Its effect on the slabs is untested.", "warnings": ["Nothing tests how far the two crystals would react in time, or whether this interface could be grown. Other faces, endings or oxygen contents can give very different values."], "caution": "Some of these results are doubtful; see the notes after them.", "substrate": {"formula": "YPtSb", "space_group": "F-43m", "lattice_lengths_A": [6.566, 6.566, 6.566], "face": "(110)", "cells_in_the_ending": 1, "outer_planes_before_relaxing": "YPtSb, YPtSb at 2.3 Å", "on_the_relaxed_bare_face": "each element's outermost atom lies at a depth of 0.0 Å for Sb, 0.1 Å for Y and 0.3 Å for Pt", "hse06_gap_eV": 0.64, "r2scan_rvv10_gap_without_spin_orbit_coupling_eV": 0.53, "spin_orbit_coupling_included": true, "bare_ionisation_energy_eV": 3.64, "bare_electron_affinity_eV": 3.0}, "film": {"formula": "Ru", "space_group": "P6_3/mmc", "lattice_lengths_A": [2.699, 2.699, 4.267], "face": "(0001)", "cells_in_the_ending": 1, "outer_planes_before_relaxing": "Ru, Ru at 2.1 Å", "note": "The lattice lengths are the unstrained crystal's, and the bare levels the strained film's.", "bare_work_function_eV": 5.2}, "fit": "10 cells of Ru(0001) on 2 of YPtSb(110), with [1-100] along [1-10], in 61.0 Å² and 120 atoms; the film is strained by −0.7% and −2.7% in the plane and +1.0% along its normal", "values": {"electron_barrier_eV": 0.68, "hole_barrier_eV": -0.03, "work_of_separation_J_per_m2": 3.04, "shortest_distance_across_A": 2.71, "interface_dipole_eV": 1.53}, "standard_errors": {}, "definitions": {"electron_barrier_eV": "The substrate's conduction edge less the Fermi level.", "hole_barrier_eV": "The Fermi level less the substrate's valence edge.", "work_of_separation_J_per_m2": "The energy to part the interface into two relaxed slabs, with the film still strained.", "shortest_distance_across_A": "The shortest distance between an atom of the substrate and one of the film.", "interface_dipole_eV": "How far joining raises the film's levels against the substrate's, from where a common vacuum level puts them."}, "search": ["the learned potential PET-MAD, with D3's dispersion, relaxed 32 placings, and has a work of separation of 3.01 J/m² for this one", "YPtSb ends, before relaxing and in one cell of its face, in YPtSb, YPtSb at 2.3 Å", "Ru ends, before relaxing and in one cell of its face, in Ru, Ru at 2.1 Å"], "other_endings": [], "bonding": "shortest distance across 2.71 Å (Ru–Sb, the film's atom first); contacts within 1.17 times their covalent radii and 0.7 Å of both atoms' shortest: Ru–Sb 9.8 per nm² at 2.71–3.03 Å, Ru–Pt 9.8 per nm² at 2.73–2.88 Å, Ru–Y 11.5 per nm² at 2.85–3.45 Å", "structure": {"cell_A": [[4.643, 0.0, 0.0], [0.0, 13.131, 0.0], [0.0, 0.0, 48.0]], "symbols": "Y Pt Sb Y Pt Sb Y Pt Sb Y Pt Sb Y Pt Sb Y Pt Sb Y Pt Sb Y Pt Sb Y Pt Sb Y Pt Sb Y Pt Sb Y Pt Sb Y Pt Sb Y Pt Sb Y Pt Sb Y Pt Sb Y Pt Sb Y Pt Sb Y Pt Sb Y Pt Sb Ru Ru Ru Ru Ru Ru Ru Ru Ru Ru Ru Ru Ru Ru Ru Ru Ru Ru Ru Ru Ru Ru Ru Ru Ru Ru Ru Ru Ru Ru Ru Ru Ru Ru Ru Ru Ru Ru Ru Ru Ru Ru Ru Ru Ru Ru Ru Ru Ru Ru Ru Ru Ru Ru Ru Ru Ru Ru Ru Ru", "substrate_atoms": 60, "positions_from_the_learned_potential_A": [[2.32, 3.27, 7.09], [0.0, 4.96, 7.29], [2.32, 13.13, 6.99], [0.0, 0.02, 9.42], [2.32, 1.68, 9.4], [4.64, 3.27, 9.42], [2.32, 3.28, 11.73], [0.0, 4.92, 11.73], [2.32, 0.0, 11.73], [0.0, 6.57, 14.06], [2.32, 1.64, 14.06], [0.0, 3.28, 14.06], [2.32, 3.28, 16.38], [0.0, 4.92, 16.38], [2.32, 0.0, 16.38], [0.0, 0.0, 18.7], [2.32, 1.64, 18.7], [0.0, 3.28, 18.7], [2.32, 3.28, 21.02], [0.0, 4.92, 21.02], [2.32, 6.57, 21.02], [0.0, 0.0, 23.34], [2.32, 1.64, 23.34], [0.0, 3.28, 23.34], [2.36, 3.28, 25.66], [0.02, 4.91, 25.62], [2.36, 0.02, 25.65], [0.12, 13.12, 27.92], [2.48, 1.66, 28.01], [0.18, 3.33, 27.99], [2.32, 9.84, 7.09], [0.0, 11.52, 7.29], [2.32, 6.56, 6.99], [0.0, 6.59, 9.42], [2.32, 8.24, 9.4], [4.64, 9.83, 9.42], [2.32, 9.85, 11.73], [0.0, 11.49, 11.73], [2.32, 6.57, 11.73], [0.0, 0.0, 14.06], [2.32, 8.21, 14.06], [0.0, 9.85, 14.06], [2.32, 9.85, 16.38], [0.0, 11.49, 16.38], [2.32, 6.57, 16.38], [0.0, 6.57, 18.7], [2.32, 8.21, 18.7], [0.0, 9.85, 18.7], [2.32, 9.85, 21.02], [0.0, 11.49, 21.02], [2.32, 0.0, 21.02], [0.0, 6.57, 23.34], [2.32, 8.21, 23.34], [0.0, 9.85, 23.34], [2.28, 9.85, 25.66], [4.62, 11.47, 25.62], [2.28, 6.59, 25.66], [4.51, 6.57, 27.92], [2.15, 8.23, 28.01], [4.47, 9.89, 28.01], [1.97, 5.67, 41.01], [1.18, 6.98, 38.93], [1.96, 5.67, 36.77], [1.18, 6.98, 34.64], [1.95, 5.66, 32.51], [1.23, 6.98, 30.42], [1.97, 8.29, 41.01], [1.18, 9.61, 38.93], [1.96, 8.29, 36.77], [1.18, 9.61, 34.63], [1.97, 8.3, 32.49], [1.25, 9.59, 30.3], [4.29, 6.98, 41.01], [3.5, 8.29, 38.93], [4.28, 6.98, 36.77], [3.51, 8.3, 34.63], [4.29, 6.98, 32.47], [3.49, 8.27, 30.38], [1.97, 10.92, 41.01], [1.18, 12.23, 38.93], [1.96, 10.92, 36.77], [1.18, 12.23, 34.64], [1.97, 10.91, 32.48], [1.21, 12.22, 30.44], [4.29, 9.61, 41.01], [3.5, 10.92, 38.93], [4.28, 9.61, 36.77], [3.5, 10.91, 34.63], [4.31, 9.61, 32.43], [3.51, 10.97, 30.33], [1.97, 0.42, 41.01], [1.18, 1.73, 38.93], [1.96, 0.41, 36.77], [1.17, 1.73, 34.63], [1.95, 0.42, 32.5], [1.17, 1.71, 30.4], [4.29, 12.23, 41.01], [3.5, 0.42, 38.93], [4.28, 12.23, 36.77], [3.5, 0.42, 34.64], [4.28, 12.23, 32.48], [3.43, 0.42, 30.41], [1.97, 3.04, 41.01], [1.18, 4.35, 38.93], [1.96, 3.04, 36.77], [1.17, 4.35, 34.64], [1.95, 3.05, 32.47], [1.15, 4.39, 30.35], [4.29, 1.73, 41.01], [3.5, 3.04, 38.93], [4.28, 1.73, 36.77], [3.49, 3.04, 34.63], [4.26, 1.74, 32.46], [3.43, 3.02, 30.3], [4.29, 4.35, 41.01], [3.5, 5.67, 38.93], [4.28, 4.35, 36.77], [3.5, 5.66, 34.64], [4.28, 4.34, 32.46], [3.45, 5.64, 30.43]], "relaxed_positions_A": [[2.32, 3.27, 7.09], [0.0, 4.96, 7.29], [2.32, 13.13, 6.99], [0.0, 0.02, 9.42], [2.32, 1.68, 9.4], [4.64, 3.27, 9.42], [2.32, 3.28, 11.73], [0.0, 4.92, 11.73], [2.32, 0.0, 11.73], [0.0, 6.57, 14.06], [2.32, 1.64, 14.06], [0.0, 3.28, 14.06], [2.32, 3.28, 16.38], [0.0, 4.92, 16.38], [2.32, 0.0, 16.38], [0.0, 0.0, 18.7], [2.32, 1.64, 18.7], [0.0, 3.28, 18.7], [2.32, 3.28, 21.02], [0.0, 4.92, 21.02], [2.32, 6.57, 21.02], [0.0, 0.0, 23.34], [2.32, 1.64, 23.34], [0.0, 3.28, 23.34], [2.36, 3.28, 25.69], [0.02, 4.9, 25.61], [2.36, 0.03, 25.67], [0.11, 13.08, 27.94], [2.46, 1.62, 28.01], [0.18, 3.28, 28.02], [2.32, 9.84, 7.09], [0.0, 11.52, 7.29], [2.32, 6.56, 6.99], [0.0, 6.59, 9.42], [2.32, 8.24, 9.4], [4.64, 9.83, 9.42], [2.32, 9.85, 11.73], [0.0, 11.49, 11.73], [2.32, 6.57, 11.73], [0.0, 0.0, 14.06], [2.32, 8.21, 14.06], [0.0, 9.85, 14.06], [2.32, 9.85, 16.38], [0.0, 11.49, 16.38], [2.32, 6.57, 16.38], [0.0, 6.57, 18.7], [2.32, 8.21, 18.7], [0.0, 9.85, 18.7], [2.32, 9.85, 21.02], [0.0, 11.49, 21.02], [2.32, 0.0, 21.02], [0.0, 6.57, 23.34], [2.32, 8.21, 23.34], [0.0, 9.85, 23.34], [2.28, 9.85, 25.68], [4.62, 11.47, 25.6], [2.28, 6.59, 25.68], [4.52, 6.54, 27.95], [2.17, 8.21, 28.01], [4.48, 9.85, 28.02], [1.97, 5.67, 41.03], [1.18, 6.98, 38.96], [1.96, 5.67, 36.8], [1.18, 6.98, 34.62], [1.96, 5.66, 32.51], [1.23, 6.97, 30.42], [1.97, 8.29, 41.03], [1.18, 9.61, 38.96], [1.96, 8.29, 36.8], [1.18, 9.6, 34.61], [1.97, 8.29, 32.49], [1.24, 9.59, 30.34], [4.29, 6.98, 41.03], [3.5, 8.29, 38.96], [4.28, 6.98, 36.8], [3.51, 8.3, 34.62], [4.28, 6.97, 32.47], [3.5, 8.28, 30.4], [1.97, 10.92, 41.03], [1.18, 12.23, 38.96], [1.96, 10.92, 36.8], [1.18, 12.23, 34.62], [1.97, 10.91, 32.49], [1.21, 12.22, 30.43], [4.29, 9.61, 41.03], [3.5, 10.92, 38.96], [4.28, 9.61, 36.8], [3.51, 10.92, 34.62], [4.3, 9.61, 32.46], [3.51, 10.95, 30.35], [1.97, 0.42, 41.03], [1.18, 1.73, 38.96], [1.96, 0.41, 36.8], [1.17, 1.73, 34.62], [1.94, 0.41, 32.49], [1.17, 1.71, 30.41], [4.29, 12.23, 41.03], [3.5, 0.42, 38.96], [4.28, 12.23, 36.8], [3.5, 0.41, 34.62], [4.28, 12.23, 32.48], [3.43, 0.43, 30.42], [1.97, 3.04, 41.03], [1.18, 4.35, 38.96], [1.96, 3.04, 36.8], [1.17, 4.35, 34.62], [1.94, 3.05, 32.49], [1.13, 4.39, 30.36], [4.29, 1.73, 41.03], [3.5, 3.04, 38.96], [4.28, 1.73, 36.8], [3.5, 3.04, 34.62], [4.25, 1.73, 32.48], [3.43, 3.02, 30.34], [4.29, 4.35, 41.03], [3.5, 5.67, 38.96], [4.28, 4.35, 36.8], [3.5, 5.67, 34.63], [4.28, 4.35, 32.47], [3.45, 5.63, 30.43]], "largest_force_eV_per_A": 0.026}, "notes_on_the_results": {"warnings": ["A negative barrier's size isn't reliable, since the edges were corrected after the charge had settled, and the k-mesh misses the band's extremum. It means that there is little or no barrier, and that the other is about the gap."]}, "run_times": ["structure search with the learned potential PET-MAD and D3 (120 atoms): 117 s on 16 vCPUs (AMD EPYC).", "r²SCAN+rVV10 potentials and edges of a bulk crystal in our DFT code (3 atoms): 6 s on 16 vCPUs (AMD EPYC).", "HSE06 band edges of a bulk crystal in our DFT code (3 atoms): 9 s on 16 vCPUs (AMD EPYC).", "r²SCAN+rVV10 relaxation of a slab in our DFT code, 3 runs (60 to 120 atoms): 183 to 754 s each on 16 vCPUs (Intel Xeon).", "r²SCAN+rVV10 single point of a slab in our DFT code (120 atoms): 347 s on 60 vCPUs (Intel Xeon).", "r²SCAN+rVV10 single point of a slab in our DFT code, 2 runs (60 atoms): 145 to 207 s each on 16 vCPUs (Intel Xeon)."]}